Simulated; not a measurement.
{"series": "Pairs of Mg on a site of Al with a defect on a site of Al in α-Al2O3, at the charge +1", "what_changes": "the partner", "about": "These values are gathered from the members' own records, and the series may have further members that aren't given here. A pair of members is compared in the methods that have both. The methods disagree on it if two put it in opposite orders, each by more than any stated margin, and it's otherwise too close to tell if one is within that margin. Signs are counted likewise. A percentage is null where the mean size is within the margin. Agreement between methods doesn't show that they're right.", "quantities": [{"quantity": "the relaxation volume with the Fermi level tied to the conduction band's edge, in Å³", "methods_and_checks": ["Plane-wave PAW DFT, from supercells' stresses, with each method on its own lattice. Against measurements, and as a share of their mean size, HSE06 missed the volumes of 12 dopants in Si, Ge, GaAs and diamond by 20% on average, the pressure shifts of 16 levels in Si, Ge, GaAs and InP by 19%, and the traceless dipoles of 6 defects in Si and diamond by 26%, with every clear sign right. Most of those levels' shifts are largely the band's own. No other host was checked, and so no oxide or nitride."], "members": [{"member": "C on a site of Al", "HSE06": 15.1, "DD-r²SCAN": 14.4, "r²SCAN": 14.6}, {"member": "Ge on a site of Al", "HSE06": 15.0, "DD-r²SCAN": 14.5, "HSEsol": 14.3}, {"member": "Hf on a site of Al", "HSE06": 23.5, "DD-r²SCAN": 23.4, "HSEsol": 22.7}, {"member": "Mg on a site of Al", "HSE06": 20.0, "DD-r²SCAN": 19.8, "HSEsol": 19.1}, {"member": "Si on a site of Al", "HSE06": 10.8, "DD-r²SCAN": 10.7, "HSEsol": 10.4}, {"member": "Y on a site of Al", "HSE06": 27.3, "DD-r²SCAN": 27.2, "HSEsol": 26.2}, {"member": "Zn on a site of Al", "HSE06": 18.5, "DD-r²SCAN": 19.9, "r²SCAN": 16.4}, {"member": "Zr on a site of Al", "HSE06": 23.7, "DD-r²SCAN": 23.6, "HSEsol": 22.9}], "agreement": {"margin": 0.7, "all methods": {"on_each_member's_sign": {"agree": 8, "disagree": 0}, "on_each_pair's_order": {"agree": 25, "disagree": 0, "too_close_to_tell": 3}}, "DD-r²SCAN against HSE06": {"on_each_member's_sign": {"agree": 8, "disagree": 0}, "on_each_pair's_order": {"agree": 25, "disagree": 0, "too_close_to_tell": 3}, "mean_difference": -0.05, "mean_absolute_difference_as_percent_of_the_mean_size": 2.1, "mean_absolute_difference_in_changes_between_members_as_percent_of_their_mean_size": 9.2}, "HSEsol against HSE06": {"on_each_member's_sign": {"agree": 6, "disagree": 0}, "on_each_pair's_order": {"agree": 14, "disagree": 0, "too_close_to_tell": 1}, "mean_difference": -0.783, "mean_absolute_difference_as_percent_of_the_mean_size": 3.9, "mean_absolute_difference_in_changes_between_members_as_percent_of_their_mean_size": 3.7}, "r²SCAN against HSE06": {"on_each_member's_sign": {"agree": 2, "disagree": 0}, "on_each_pair's_order": {"agree": 1, "disagree": 0}, "mean_difference": -1.3, "mean_absolute_difference_as_percent_of_the_mean_size": 7.7, "mean_absolute_difference_in_changes_between_members_as_percent_of_their_mean_size": 47.1}}}]}